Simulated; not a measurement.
{"material": "Fm-3m PbS(100) on Fd-3m ZnFe₂O₄(100)", "family": "junctions of semiconductors and insulators", "design": {"substrate": "ZnFe2O4", "film": "PbS", "fit": 1}, "method": "One abrupt interface between two stoichiometric slabs in vacuum, at 0 K, with the film strained to the substrate. Indices are on the axes of each space group's standard setting. Each crystal was relaxed beforehand in r²SCAN+rVV10 in VASP. The learned potential PET-MAD ranked its faces and endings, and with D3 chose the arrangement, and but for magnetic metals and some other magnets set the film's thinning and inner displacements and each slab's far face, which DFT holds as they are. r²SCAN+rVV10 in our DFT code (PAW, 480 eV, dipole correction) relaxed up to 6 Å on each side of the interface, and the same atoms of each slab alone, for up to three pairs of endings. The values are those of the pair with the highest work of separation less the cost of its two cuts, which is the potential's less what the bare slabs gain in DFT. Band edges are those of the unstrained bulk crystals in HSE06, plus any spin–orbit shift, lined up by the atoms' potentials in each slab's middle, and followed to the interface along any field there. The spin–orbit shifts of PbS are HSE06's own, on that build. They're how far the whole zone's edges move, against the mean potential, when the coupling is turned on.", "check_against_measurements": {"summary": "The valence offsets were compared with published measurements on 103 pairs, whatever face was measured, and the conduction offsets on 40, many of them derived from measured gaps. They were 0.91 and 0.93 eV off (root mean square). Half of the valence offsets were within 0.38 eV, but 19 missed by over 1 eV, and the worst by 3.9 eV. Sorted afterwards, those with a face that is said to be made neutral by a partly filled plane, or with a warning of a field, did no better than predicting no change, and those with a gap of over 6 eV were about 1.2 eV off. The work and the dipole are unchecked. About a fifth of the library was added after this comparison: most of its magnets, ordered alloys and semimetals, every crystal of over 24 atoms, and those with Pr, Nd or a noble gas.", "properties": {"valence offset": {"bar": "missed, with a mean error in a change of 0.92 eV, against a bar of 0.35 and 1.76 for predicting no change", "least_change_taken_as_resolved": "0.95 eV"}, "conduction offset": {"bar": "missed, with a mean error in a change of 0.70 eV, against a bar of 0.35 and 1.42 for predicting no change", "least_change_taken_as_resolved": "0.95 eV"}}}, "known_limit": "Our DFT code often warns that a k-mesh, which is shifted off Γ, lacks the crystal's symmetry. For 107 bulk crystals with that warning, the HSE06 gaps were within 0.1 eV of VASP's. Its effect on the slabs is untested.", "warnings": ["HSE06 can miss a magnet's gap by over 1 eV. It makes those of iron(III)'s and chromium(III)'s oxides too wide, and those of manganese(II)'s compounds too narrow.", "Nothing tests how far the two crystals would react in time, or whether this interface could be grown. Other faces, endings or oxygen contents can give very different values."], "caution": "Some of these results are doubtful; see the notes after them.", "substrate": {"formula": "ZnFe2O4", "space_group": "Fd-3m", "lattice_lengths_A": [8.375, 8.375, 8.446], "face": "(100)", "cells_in_the_ending": 1, "outer_planes_before_relaxing": "FeO₂, Zn at 1.1 Å, Fe₂O₄ at 2.2 Å (the cut goes through a plane of Fe₂O₄, and leaves it partly filled, with FeO₂)", "on_the_relaxed_bare_face": "each element's outermost atom lies at a depth of 0.0 Å for O, 0.4 Å for Fe and 1.5 Å for Zn", "space_group_note": "The group is that without the spins. The cell was relaxed in a magnetic order of lower symmetry.", "hse06_gap_eV": 2.89, "r2scan_rvv10_gap_without_spin_orbit_coupling_eV": 0.92, "spin_orbit_coupling_included": false, "bare_ionisation_energy_eV": 7.86, "bare_electron_affinity_eV": 4.97}, "film": {"formula": "PbS", "space_group": "Fm-3m", "lattice_lengths_A": [5.944, 5.944, 5.944], "face": "(100)", "cells_in_the_ending": 1, "outer_planes_before_relaxing": "PbS, PbS at 3.0 Å", "on_the_relaxed_bare_face": "each element's outermost atom lies at a depth of 0.0 Å for Pb and 0.0 Å for S", "note": "The lattice lengths are the unstrained crystal's, and the bare levels the strained film's.", "hse06_gap_eV": 0.3, "r2scan_rvv10_gap_without_spin_orbit_coupling_eV": 0.59, "spin_orbit_coupling_included": true, "bare_ionisation_energy_eV": 4.45, "bare_electron_affinity_eV": 4.14}, "fit": "2 cells of PbS(100) on 1 of ZnFe₂O₄(100), with [010] along [011], in 35.4 Å² and 109 atoms; the film is strained by +0.5% and −0.4% in the plane and +0.2% along its normal", "values": {"valence_offset_eV": null, "conduction_offset_eV": null, "work_of_separation_J_per_m2": null, "shortest_distance_across_A": null, "interface_dipole_eV": null, "alignment": null}, "standard_errors": {"valence_offset_eV": null, "conduction_offset_eV": null, "interface_dipole_eV": null}, "definitions": {"valence_offset_eV": "The film's valence edge less the substrate's.", "conduction_offset_eV": "The film's conduction edge less the substrate's.", "work_of_separation_J_per_m2": "The energy to part the interface into two relaxed slabs, with the film still strained.", "shortest_distance_across_A": "The shortest distance between an atom of the substrate and one of the film.", "interface_dipole_eV": "How far joining raises the film's levels against the substrate's, from where a common vacuum level puts them.", "standard_errors": "Rough allowances for tied endings, a field in a slab, charge in r²SCAN's bands or a semimetal's gap on the k-mesh. They aren't statistical, and leave out the method's own error."}, "search": ["ZnFe₂O₄ ends, before relaxing and in one cell of its face, in FeO₂, Zn at 1.1 Å, Fe₂O₄ at 2.2 Å (the cut goes through a plane of Fe₂O₄, and leaves it partly filled, with FeO₂)", "PbS ends, before relaxing and in one cell of its face, in PbS, PbS at 3.0 Å", "the potential has no spin, and was given Ga in place of Fe"], "other_endings": null, "bonding": null, "magnetism": ["bulk ZnFe₂O₄ is antiferromagnetic, with 4.1 µB on Fe, which came lowest from 2 collinear starts in VASP's r²SCAN before it was relaxed, by 27 meV for each magnetic atom; longer and non-collinear orders weren't tried, and the real crystal's may differ", "in our DFT code's spheres, which differ from VASP's, its magnetic atoms nearest the interface have 3.5 µB on Fe, against 3.4 µB on Fe at the bare face; inside the slab they have 3.9 µB on Fe", "ZnFe₂O₄'s cells are counted as magnetic ones, and its slab's moments needn't cancel", "ZnFe₂O₄'s edges leave out spin–orbit coupling", "with spins started as in the bulk, the joined cell has 0.0 µB, and its parts 0.0"], "moments_of_the_structures_atoms_bohr_magnetons": [0.25, 3.31, 0.41, 0.01, -0.04, 0.14, 3.79, -3.62, -0.12, 0.09, 0.0, -0.17, 0.07, 3.83, -3.84, -0.1, 0.12, -0.0, -0.11, 0.11, 3.86, -3.86, -0.11, 0.11, 0.0, -0.11, 0.11, 3.89, -3.89, -0.11, 0.11, -0.0, -0.11, 0.11, 3.89, -3.89, -0.11, 0.11, -0.0, -0.11, 0.11, 3.89, -3.89, -0.11, 0.11, 0.0, -0.11, 0.11, 3.89, -3.89, -0.11, 0.11, -0.0, -0.1, 0.11, 3.89, -3.89, -0.12, 0.1, 0.0, -0.12, 0.11, 3.88, -3.84, -0.08, 0.16, -0.0, -0.12, 0.13, 3.68, -3.79, -0.11, 0.02, -0.01, -0.34, -3.47, -0.22, -0.0, -0.0, -0.0, 0.0, -0.0, -0.0, -0.0, -0.0, -0.0, -0.0, -0.0, -0.0, -0.0, -0.01, -0.01, -0.09, -0.0, -0.0, -0.0, -0.0, -0.0, -0.0, -0.0, -0.0, -0.0, -0.0, -0.0, -0.0, -0.0, -0.01, -0.01, -0.02], "structure": {"cell_A": [[5.947, 0.0, 0.0], [0.05, 5.947, 0.0], [0.0, 0.0, 60.48]], "symbols": "O Fe O Zn O O Fe Fe O O Zn O O Fe Fe O O Zn O O Fe Fe O O Zn O O Fe Fe O O Zn O O Fe Fe O O Zn O O Fe Fe O O Zn O O Fe Fe O O Zn O O Fe Fe O O Zn O O Fe Fe O O Zn O O Fe Fe O O Zn O Fe O Pb S Pb S Pb S Pb S Pb S Pb S Pb S Pb S Pb S Pb S Pb S Pb S Pb S Pb S Pb S Pb S", "substrate_atoms": 77, "positions_from_the_learned_potential_A": [[2.83, 0.41, 7.06], [1.44, 1.31, 7.53], [0.04, 2.35, 7.44], [3.92, 0.04, 8.52], [1.47, 4.22, 9.37], [1.56, 1.57, 9.46], [5.91, 2.98, 9.24], [2.87, 3.0, 9.66], [4.35, 1.67, 9.56], [4.39, 4.32, 9.43], [1.52, 5.82, 10.49], [3.14, 3.01, 11.53], [5.79, 2.98, 11.35], [4.52, 4.46, 11.5], [4.48, 1.5, 11.51], [5.84, 5.94, 11.58], [3.18, 5.94, 11.59], [1.43, 2.97, 12.52], [4.47, 1.36, 13.47], [4.5, 4.58, 13.47], [3.02, 5.95, 13.56], [0.05, 5.95, 13.56], [1.53, 4.58, 13.64], [1.49, 1.36, 13.64], [4.49, 2.97, 14.6], [0.12, 0.0, 15.56], [2.9, 5.94, 15.56], [1.5, 1.49, 15.65], [1.52, 4.46, 15.65], [2.88, 2.97, 15.73], [0.15, 2.98, 15.73], [4.51, 5.95, 16.7], [1.52, 4.34, 17.66], [1.5, 1.61, 17.66], [0.03, 2.97, 17.74], [3.0, 2.97, 17.74], [4.48, 1.61, 17.83], [4.49, 4.34, 17.83], [1.54, 5.95, 18.79], [3.12, 2.98, 19.75], [5.85, 2.97, 19.75], [4.5, 4.46, 19.84], [4.47, 1.49, 19.84], [5.87, 5.94, 19.92], [3.1, 0.0, 19.92], [1.51, 2.97, 20.88], [4.47, 1.36, 21.85], [4.5, 4.58, 21.85], [3.02, 5.95, 21.93], [0.05, 5.95, 21.93], [1.53, 4.58, 22.01], [1.49, 1.36, 22.01], [4.49, 2.97, 22.98], [0.12, 0.0, 23.94], [2.9, 5.94, 23.94], [1.5, 1.49, 24.02], [1.52, 4.46, 24.02], [2.88, 2.97, 24.11], [0.15, 2.98, 24.11], [4.46, 0.07, 25.04], [1.52, 4.29, 26.0], [1.51, 1.65, 26.01], [5.96, 2.95, 26.08], [3.01, 2.97, 26.06], [4.46, 1.66, 26.23], [4.49, 4.32, 26.08], [1.67, 5.94, 27.03], [3.14, 3.08, 28.12], [5.78, 3.07, 28.07], [4.51, 4.58, 27.96], [4.37, 1.53, 28.27], [5.9, 0.02, 28.14], [3.2, 0.0, 28.2], [1.48, 3.28, 29.15], [4.81, 1.29, 30.14], [0.39, 0.28, 29.95], [0.78, 4.55, 30.47], [0.47, 1.82, 53.42], [0.5, 4.79, 53.38], [0.5, 4.79, 50.61], [0.47, 1.82, 50.65], [0.47, 1.82, 47.5], [0.49, 4.8, 47.5], [0.49, 4.8, 44.52], [0.47, 1.82, 44.52], [0.47, 1.82, 41.54], [0.49, 4.8, 41.54], [0.49, 4.8, 38.56], [0.47, 1.82, 38.56], [0.53, 1.74, 35.76], [0.52, 4.94, 35.69], [0.94, 3.86, 32.56], [1.78, 1.73, 30.98], [3.46, 4.79, 53.42], [3.45, 1.82, 53.38], [3.44, 1.82, 50.61], [3.47, 4.79, 50.65], [3.47, 4.8, 47.5], [3.44, 1.82, 47.5], [3.44, 1.82, 44.52], [3.47, 4.8, 44.52], [3.47, 4.8, 41.54], [3.44, 1.82, 41.54], [3.44, 1.82, 38.56], [3.47, 4.8, 38.56], [3.52, 4.76, 35.47], [3.31, 1.81, 35.68], [4.08, 1.34, 32.24], [3.57, 4.59, 32.64]], "relaxed_positions_A": [[2.83, 0.41, 7.06], [1.44, 1.31, 7.53], [0.04, 2.35, 7.44], [3.92, 0.04, 8.52], [1.47, 4.22, 9.37], [1.56, 1.57, 9.46], [5.91, 2.98, 9.24], [2.87, 3.0, 9.66], [4.35, 1.67, 9.56], [4.39, 4.32, 9.43], [1.52, 5.82, 10.49], [3.14, 3.01, 11.53], [5.79, 2.98, 11.35], [4.52, 4.46, 11.5], [4.48, 1.5, 11.51], [5.84, 5.94, 11.58], [3.18, 5.94, 11.59], [1.43, 2.97, 12.52], [4.47, 1.36, 13.47], [4.5, 4.58, 13.47], [3.02, 5.95, 13.56], [0.05, 5.95, 13.56], [1.53, 4.58, 13.64], [1.49, 1.36, 13.64], [4.49, 2.97, 14.6], [0.12, 0.0, 15.56], [2.9, 5.94, 15.56], [1.5, 1.49, 15.65], [1.52, 4.46, 15.65], [2.88, 2.97, 15.73], [0.15, 2.98, 15.73], [4.51, 5.95, 16.7], [1.52, 4.34, 17.66], [1.5, 1.61, 17.66], [0.03, 2.97, 17.74], [3.0, 2.97, 17.74], [4.48, 1.61, 17.83], [4.49, 4.34, 17.83], [1.54, 5.95, 18.79], [3.12, 2.98, 19.75], [5.85, 2.97, 19.75], [4.5, 4.46, 19.84], [4.47, 1.49, 19.84], [5.87, 5.94, 19.92], [3.1, 0.0, 19.92], [1.51, 2.97, 20.88], [4.47, 1.36, 21.85], [4.5, 4.58, 21.85], [3.02, 5.95, 21.93], [0.05, 5.95, 21.93], [1.53, 4.58, 22.01], [1.49, 1.36, 22.01], [4.49, 2.97, 22.98], [0.12, 0.0, 23.94], [2.9, 5.94, 23.94], [1.5, 1.49, 24.02], [1.52, 4.46, 24.02], [2.88, 2.97, 24.11], [0.15, 2.98, 24.11], [4.46, 0.07, 25.05], [1.52, 4.31, 26.02], [1.53, 1.62, 26.03], [5.97, 2.92, 26.15], [3.02, 2.97, 26.11], [4.46, 1.64, 26.24], [4.49, 4.36, 26.12], [1.65, 5.93, 27.07], [3.11, 3.1, 28.19], [5.79, 3.04, 28.13], [4.51, 4.61, 28.03], [4.32, 1.54, 28.39], [5.9, 0.02, 28.16], [3.16, 0.02, 28.23], [1.46, 3.23, 29.26], [4.81, 1.25, 30.22], [0.45, 0.29, 29.96], [0.77, 4.54, 30.51], [0.46, 1.83, 53.4], [0.5, 4.8, 53.36], [0.49, 4.81, 50.59], [0.47, 1.83, 50.63], [0.46, 1.84, 47.48], [0.49, 4.81, 47.48], [0.49, 4.81, 44.5], [0.46, 1.84, 44.5], [0.46, 1.84, 41.52], [0.49, 4.81, 41.52], [0.49, 4.81, 38.54], [0.46, 1.84, 38.54], [0.53, 1.75, 35.75], [0.5, 4.94, 35.66], [0.97, 3.89, 32.63], [1.8, 1.7, 31.11], [3.46, 4.81, 53.4], [3.45, 1.83, 53.36], [3.44, 1.83, 50.59], [3.47, 4.8, 50.63], [3.46, 4.81, 47.48], [3.44, 1.84, 47.48], [3.44, 1.84, 44.5], [3.46, 4.81, 44.5], [3.46, 4.81, 41.52], [3.44, 1.84, 41.52], [3.44, 1.84, 38.54], [3.46, 4.81, 38.54], [3.54, 4.76, 35.51], [3.32, 1.82, 35.61], [4.12, 1.33, 32.38], [3.62, 4.6, 32.62]], "largest_force_eV_per_A": 0.047}, "notes_on_the_results": {"warnings": ["ZnFe₂O₄'s bare levels, and so the dipole, are those of its partly filled plane, and may be far from a real surface's. So may the line-up, where the crystals hardly bond.", "Spin–orbit coupling may close or invert PbS's gap, so its edges may be out by a few tenths of an eV.", "The joined cell has rearranged, moving an atom of S in PbS by 2.0 Å, and another search could end elsewhere.", "The comparison with measurements had no search of the whole zone, and took every spin–orbit shift from r²SCAN, so it doesn't test how the edges of PbS are found here."], "why_null": "Values of valence_offset_eV, conduction_offset_eV, work_of_separation_J_per_m2, shortest_distance_across_A, interface_dipole_eV, alignment, other_endings and bonding that aren't known to be sound are left out."}, "run_times": ["structure search with the learned potential PET-MAD and D3 (109 atoms): 319 s on 16 vCPUs (AMD EPYC).", "r²SCAN+rVV10 potentials and edges of a bulk crystal in our DFT code, 2 runs (2 to 14 atoms): 5 to 14 s each on 16 vCPUs (AMD EPYC).", "HSE06 band edges of a bulk crystal in our DFT code, 2 runs (2 to 14 atoms): 8 to 39 s each on 16 vCPUs (AMD EPYC, Intel Xeon).", "r²SCAN+rVV10 relaxation of a slab in our DFT code, 6 runs (32 to 109 atoms): 72 to 1,652 s each on 16 vCPUs (AMD EPYC, Intel Xeon).", "r²SCAN+rVV10 single point of a slab in our DFT code, 5 runs (32 to 109 atoms): 77 to 346 s each on 16 vCPUs (AMD EPYC, Intel Xeon).", "HSE06 band edges of ZnFe₂O₄, at listed points and over the zone, in our DFT code (14 atoms): 28 s on 16 vCPUs (Intel Xeon).", "HSE06 band edges of PbS, at listed points and over the zone, in our DFT code (2 atoms): 9 s on 16 vCPUs (AMD EPYC).", "HSE06 band edges of PbS over the zone, without and with spin–orbit coupling, each started from r²SCAN, in our DFT code (2 atoms): 54 s on 16 vCPUs (Intel Xeon)."]}